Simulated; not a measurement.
{"series": "Diffusion of Ge along grain boundaries of Rh (fcc)", "what_changes": "the boundary", "about": "These values are gathered from the members' own records, and the series may have further members that aren't given here. A pair of members is compared in the methods that have both. The methods disagree on it if two put it in opposite orders, each by more than any stated margin, and it's otherwise too close to tell if one is within that margin. Signs are counted likewise. A percentage is null where the mean size is within the margin. Agreement between methods doesn't show that they're right.", "quantities": [{"quantity": "activation energy in the easiest direction, in eV", "methods_and_checks": ["r²SCAN forms and saddles in the DFT code, from a learned potential's search, with the other methods as single points on those structures, scaled to their own lattices. They're at 0 K, with one defect in a small periodic cell. Each activation energy counts from the lowest state in its own cell, so a boundary that binds the mover can have a higher one than the crystal and still carry more. H, B, C, N and O were made to travel only as interstitials. This sort missed its lab check, of activation energies in metals. Differences between guests in one metal were off by 0.41 eV, or 148% of their measured size. Differences between metals' self-diffusion were off by 0.50 eV, or 54% of their measured size. Most guests' measurements are of the triple product, which includes segregation, and were compared with the route's top over the guest in the perfect crystal. The median of three of our higher-energy boundaries stood for a polycrystal. Each was taken in its easiest direction, though a real polycrystal needs the harder ones too."], "members": [{"member": "Σ11 (113)[1-10] symmetric tilt boundary", "r²SCAN": 2.4, "PBEsol": 2.63, "RPBE": 2.21}, {"member": "Σ5 (210)[001] symmetric tilt boundary", "r²SCAN": 1.67, "PBEsol": 1.84, "RPBE": 1.55}, {"member": "Σ5 (310)[001] symmetric tilt boundary", "note": "For Ge as an interstitial, or on a site beside an interstitial Rh atom, at the boundary: its highest hop along [001] moves 6 atoms at once, by 8.1 Å in all, in a cell only 9.7 Å wide, so its barrier may depend on that width.", "r²SCAN": 1.43, "PBEsol": 1.54, "RPBE": 1.32}], "agreement": {"margin": 0.05, "all methods": {"on_each_member's_sign": {"agree": 3, "disagree": 0}, "on_each_pair's_order": {"agree": 3, "disagree": 0}}, "PBEsol against r²SCAN": {"on_each_member's_sign": {"agree": 3, "disagree": 0}, "on_each_pair's_order": {"agree": 3, "disagree": 0}, "mean_difference": 0.17, "mean_absolute_difference_as_percent_of_the_mean_size": 9.3, "mean_absolute_difference_in_changes_between_members_as_percent_of_their_mean_size": 12.4}, "RPBE against r²SCAN": {"on_each_member's_sign": {"agree": 3, "disagree": 0}, "on_each_pair's_order": {"agree": 3, "disagree": 0}, "mean_difference": -0.14, "mean_absolute_difference_as_percent_of_the_mean_size": 7.6, "mean_absolute_difference_in_changes_between_members_as_percent_of_their_mean_size": 8.2}}}, {"quantity": "segregation energy of the lowest state, in eV (negative where it's bound)", "methods_and_checks": ["r²SCAN forms and saddles in the DFT code, from a learned potential's search, with the other methods as single points on those structures, scaled to their own lattices. They're at 0 K, with one defect in a small periodic cell. Each activation energy counts from the lowest state in its own cell, so a boundary that binds the mover can have a higher one than the crystal and still carry more. H, B, C, N and O were made to travel only as interstitials. This sort missed its lab check, of activation energies in metals. Differences between guests in one metal were off by 0.41 eV, or 148% of their measured size. Differences between metals' self-diffusion were off by 0.50 eV, or 54% of their measured size. Most guests' measurements are of the triple product, which includes segregation, and were compared with the route's top over the guest in the perfect crystal. The median of three of our higher-energy boundaries stood for a polycrystal. Each was taken in its easiest direction, though a real polycrystal needs the harder ones too."], "members": [{"member": "Σ11 (113)[1-10] symmetric tilt boundary", "r²SCAN": -0.3, "PBEsol": -0.32, "RPBE": -0.28}, {"member": "Σ5 (210)[001] symmetric tilt boundary", "r²SCAN": -0.84, "PBEsol": -0.87, "RPBE": -0.77}, {"member": "Σ5 (310)[001] symmetric tilt boundary", "note": "For Ge as an interstitial, or on a site beside an interstitial Rh atom, at the boundary: its highest hop along [001] moves 6 atoms at once, by 8.1 Å in all, in a cell only 9.7 Å wide, so its barrier may depend on that width.", "r²SCAN": -0.61, "PBEsol": -0.67, "RPBE": -0.58}], "agreement": {"margin": 0.05, "all methods": {"on_each_member's_sign": {"agree": 3, "disagree": 0}, "on_each_pair's_order": {"agree": 3, "disagree": 0}}, "PBEsol against r²SCAN": {"on_each_member's_sign": {"agree": 3, "disagree": 0}, "on_each_pair's_order": {"agree": 3, "disagree": 0}, "mean_difference": -0.0367, "mean_absolute_difference_as_percent_of_the_mean_size": 6.3, "mean_absolute_difference_in_changes_between_members_as_percent_of_their_mean_size": 7.4}, "RPBE against r²SCAN": {"on_each_member's_sign": {"agree": 3, "disagree": 0}, "on_each_pair's_order": {"agree": 3, "disagree": 0}, "mean_difference": 0.04, "mean_absolute_difference_as_percent_of_the_mean_size": 6.9, "mean_absolute_difference_in_changes_between_members_as_percent_of_their_mean_size": 9.3}}}, {"quantity": "activation energy in the easiest direction less the perfect crystal's, in eV", "methods_and_checks": ["r²SCAN forms and saddles in the DFT code, from a learned potential's search, with the other methods as single points on those structures, scaled to their own lattices. They're at 0 K, with one defect in a small periodic cell. Each activation energy counts from the lowest state in its own cell, so a boundary that binds the mover can have a higher one than the crystal and still carry more. H, B, C, N and O were made to travel only as interstitials. This sort missed its lab check, of activation energies in metals. Differences between guests in one metal were off by 0.41 eV, or 148% of their measured size. Differences between metals' self-diffusion were off by 0.50 eV, or 54% of their measured size. Most guests' measurements are of the triple product, which includes segregation, and were compared with the route's top over the guest in the perfect crystal. The median of three of our higher-energy boundaries stood for a polycrystal. Each was taken in its easiest direction, though a real polycrystal needs the harder ones too."], "members": [{"member": "Σ11 (113)[1-10] symmetric tilt boundary", "r²SCAN": -0.68, "PBEsol": -0.81, "RPBE": -0.65}, {"member": "Σ5 (210)[001] symmetric tilt boundary", "r²SCAN": -1.41, "PBEsol": -1.6, "RPBE": -1.31}, {"member": "Σ5 (310)[001] symmetric tilt boundary", "note": "For Ge as an interstitial, or on a site beside an interstitial Rh atom, at the boundary: its highest hop along [001] moves 6 atoms at once, by 8.1 Å in all, in a cell only 9.7 Å wide, so its barrier may depend on that width.", "r²SCAN": -1.65, "PBEsol": -1.91, "RPBE": -1.54}], "agreement": {"margin": 0.05, "all methods": {"on_each_member's_sign": {"agree": 3, "disagree": 0}, "on_each_pair's_order": {"agree": 3, "disagree": 0}}, "PBEsol against r²SCAN": {"on_each_member's_sign": {"agree": 3, "disagree": 0}, "on_each_pair's_order": {"agree": 3, "disagree": 0}, "mean_difference": -0.193, "mean_absolute_difference_as_percent_of_the_mean_size": 15.5, "mean_absolute_difference_in_changes_between_members_as_percent_of_their_mean_size": 13.4}, "RPBE against r²SCAN": {"on_each_member's_sign": {"agree": 3, "disagree": 0}, "on_each_pair's_order": {"agree": 3, "disagree": 0}, "mean_difference": 0.08, "mean_absolute_difference_as_percent_of_the_mean_size": 6.4, "mean_absolute_difference_in_changes_between_members_as_percent_of_their_mean_size": 8.2}}}, {"quantity": "activation energy of that mover's dilute flux in the easiest direction less the perfect crystal's, in eV (with the segregation energy counted)", "methods_and_checks": ["r²SCAN forms and saddles in the DFT code, from a learned potential's search, with the other methods as single points on those structures, scaled to their own lattices. They're at 0 K, with one defect in a small periodic cell. Each activation energy counts from the lowest state in its own cell, so a boundary that binds the mover can have a higher one than the crystal and still carry more. H, B, C, N and O were made to travel only as interstitials. This sort missed its lab check, of activation energies in metals. Differences between guests in one metal were off by 0.41 eV, or 148% of their measured size. Differences between metals' self-diffusion were off by 0.50 eV, or 54% of their measured size. Most guests' measurements are of the triple product, which includes segregation, and were compared with the route's top over the guest in the perfect crystal. The median of three of our higher-energy boundaries stood for a polycrystal. Each was taken in its easiest direction, though a real polycrystal needs the harder ones too."], "members": [{"member": "Σ11 (113)[1-10] symmetric tilt boundary", "r²SCAN": -0.98, "PBEsol": -1.13, "RPBE": -0.93}, {"member": "Σ5 (210)[001] symmetric tilt boundary", "r²SCAN": -2.24, "PBEsol": -2.47, "RPBE": -2.09}, {"member": "Σ5 (310)[001] symmetric tilt boundary", "note": "For Ge as an interstitial, or on a site beside an interstitial Rh atom, at the boundary: its highest hop along [001] moves 6 atoms at once, by 8.1 Å in all, in a cell only 9.7 Å wide, so its barrier may depend on that width.", "r²SCAN": -2.26, "PBEsol": -2.57, "RPBE": -2.12}], "agreement": {"margin": 0.05, "all methods": {"on_each_member's_sign": {"agree": 3, "disagree": 0}, "on_each_pair's_order": {"agree": 2, "disagree": 0, "too_close_to_tell": 1}}, "PBEsol against r²SCAN": {"on_each_member's_sign": {"agree": 3, "disagree": 0}, "on_each_pair's_order": {"agree": 2, "disagree": 0, "too_close_to_tell": 1}, "mean_difference": -0.23, "mean_absolute_difference_as_percent_of_the_mean_size": 12.6, "mean_absolute_difference_in_changes_between_members_as_percent_of_their_mean_size": 12.5}, "RPBE against r²SCAN": {"on_each_member's_sign": {"agree": 3, "disagree": 0}, "on_each_pair's_order": {"agree": 2, "disagree": 0, "too_close_to_tell": 1}, "mean_difference": 0.113, "mean_absolute_difference_as_percent_of_the_mean_size": 6.2, "mean_absolute_difference_in_changes_between_members_as_percent_of_their_mean_size": 7.8}}}]}